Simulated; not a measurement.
{"formula": "Y2GeRuO8", "space_group": "C2", "property": "surface energy and band edges", "of": {"face": "(0 1 0)", "terminations": ["2 O, with Y at 0.76 Å beneath it as cut", "2 O, with Y at 0.83 Å beneath it as cut"]}, "method": {"name": "r²SCAN on a slab", "program": "dft"}, "notes": ["The cut breaks 15.6 Y–O (2.31 to 2.40 Å) bonds per nm², for the two new faces together.", "The slab's two sides differ, so its energy and stress are their means, and any pair of numbers is in the order of the terminations.", "The slab is bare and stoichiometric. A learned potential (PET-OMat) chose its cut.", "The remaining notes are on the crystal's structure and ground state.", "r²SCAN can choose the wrong magnetic order, or give one to a crystal that really has none."], "caution": "Some of these results are doubtful; see the notes after them.", "values": {"mean_surface_energy_J_per_m2": null, "ionisation_energy_eV": null, "electron_affinity_eV": null}, "structure": {"cell": {"a": 6.92, "b": 11.075, "c": 4.92, "beta": 131.24}, "sites": [["Y", "2a", 0, 0, 0], ["Y", "2b", 0, 0.2653, 0.5], ["Ge", "2a", 0, 0.5118, 0], ["Ru", "2b", 0, 0.724, 0.5], ["O", "4c", 0.1434, 0.8337, 0.4064], ["O", "4c", 0.1571, 0.4247, 0.9], ["O", "4c", 0.2183, 0.5976, 0.4112], ["O", "4c", 0.2259, 0.1712, 0.0533]], "relaxed_in": "r²SCAN", "starting_structure": "a guess, made by putting other elements into another crystal's structure, and relaxing or resizing it with learned potentials", "slab": {"atoms": 72, "thickness_A": 16.6, "surface_cell": {"a": 6.92, "b": 7.41, "gamma": 86.6}}}, "ground_state": {"method": "r²SCAN", "program": "dft", "energy_above_hull_meV_per_atom": 18, "magnetic_order": "antiferromagnetic"}, "notes_on_the_results": {"notes": ["As cut, the slab seems to have an electric field inside, from a polar cut or from charge that passes between its sides, and it wasn't relaxed. Another termination of this face needn't have one. Such a field tilts a slab's levels, and makes its energy depend on its thickness. So its figures are unreliable, and none is given as a value.", "The remaining notes are on the crystal's structure and ground state.", "Without a U, the gap in r²SCAN of a compound with moments on an open d shell can be several times too narrow.", "The ground state leaves out spin–orbit coupling, which is strong on Ru, and can change or remove the moments, and with them the order and any gap."], "on_the_method": {"known_error": "None applies, since it gives no value."}}, "run_times": {"this_property": ["The learned potential PET-OMat, first guess at the structure, which DFT may not use (24 atoms): 9 s on 4 vCPUs (AMD EPYC).", "The learned potential PET-OMat, screening and relaxations of candidate slabs, 7 runs: from 80 s (at most 96 atoms, 1 face) to 9.1 min (at most 96 atoms, 10 faces) on 16 vCPUs, summing to 23 min.", "r²SCAN single point, 23 runs (spin-polarised): from 37 s (24 atoms, 5×5×5 k-mesh) to 20 min (72 atoms, 81 k-points, cell with vacuum) on 16 vCPUs (Intel Xeon), summing to 2.6 h.", "r²SCAN single point, 4 runs (spin-polarised, cell with vacuum): from 9.7 min (120 atoms, 54 k-points) to 28 min (144 atoms, 40 k-points) on 32 vCPUs (Intel Xeon), summing to 79 min.", "r²SCAN relaxation in a fixed cell, 5 runs (spin-polarised, cell with vacuum): from 2.8 min (72 atoms, 20 k-points, 2 steps) to 17 min (72 atoms, 36 k-points, 10 steps) on 16 vCPUs (Intel Xeon), summing to 32 min.", "HSE06 single point with band energies (24 atoms, 24 k-points, bands at 1 k-point, spin-polarised): 77 s on 16 vCPUs (Intel Xeon).", "r²SCAN single point with band energies (24 atoms, 24 k-points, bands at 1 k-point, spin-polarised): 49 s on 4 vCPUs (Intel Xeon).", "r²SCAN single point with band energies (24 atoms, 63 k-points, bands at 1 k-point, spin-polarised): 25 s on 16 vCPUs (Intel Xeon).", "HSE06 single point (48 atoms, 16 k-points, spin-polarised, cell with vacuum): 14 min on 16 vCPUs (Intel Xeon).", "Together these used 102 vCPU-hours.", "These runs were for 7 cuts of its faces together."]}}